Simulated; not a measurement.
{"formula": "Mn3Al9Ge", "space_group": "P6_3/mmc", "property": "magnetic ordering temperature, exchange couplings and magnons", "method": {"name": "r²SCAN linear response, with a classical Monte Carlo", "program": "The DFT code and UppASD 6.0.2"}, "notes": ["The spins are turned slightly, with all the electrons free to relax, and the energy is mapped on E = −Σ J e·e over pairs of unit vectors, so a positive J favours parallel spins.", "The model leaves out anisotropy, which can hold a collinear order against a small gain.", "The Curie–Weiss temperature is much rougher than an ordering temperature, and can have the wrong sign where couplings compete.", "A coupling's neighbours are the number of such pairs that an atom of its first site has, on average.", "The remaining notes are on the crystal's structure and ground state.", "r²SCAN can give a metal moments that are too large, or that the real one lacks, and can choose the wrong order."], "caution": "Some of these results are doubtful; see the notes after them.", "structure": {"cell": {"a": 7.532, "c": 7.771}, "sites": [["Mn", "6h", 0.1186, 0.2372, 0.25], ["Al", "6h", 0.4587, 0.9174, 0.25], ["Al", "12k", 0.2051, 0.4102, 0.562], ["Ge", "2a", 0, 0, 0]], "relaxed_in": "r²SCAN", "starting_structure": "a guess, made by putting other elements into another crystal's structure, and relaxing or resizing it with learned potentials"}, "values": {"neel_temperature_K": null, "mean_field_temperature_K": null, "curie_weiss_temperature_K": 842, "model_keeps_the_order": false, "magnon_bandwidth_meV": null, "mean_spins_with_what_they_induce_μB": {"Mn": 1.99}, "chief_couplings": [{"pair": "Mn–Mn", "distance_Å": 2.68, "neighbours": 2, "spins": "parallel", "J_meV": 59.4}, {"pair": "Mn–Mn", "distance_Å": 4.18, "neighbours": 4, "spins": "opposed", "J_meV": -4.6}, {"pair": "Mn–Mn", "distance_Å": 4.85, "neighbours": 2, "spins": "parallel", "J_meV": 26.4}, {"pair": "Mn–Mn", "distance_Å": 4.97, "neighbours": 2, "spins": "opposed", "J_meV": 25.5}, {"pair": "Mn–Mn", "distance_Å": 6.61, "neighbours": 4, "spins": "parallel", "J_meV": -14.6}, {"pair": "Mn–Mn", "distance_Å": 7.53, "neighbours": 2, "spins": "parallel", "J_meV": 8.9}, {"pair": "Mn–Mn", "distance_Å": 7.53, "neighbours": 4, "spins": "parallel", "J_meV": 4.0}, {"pair": "Mn–Mn", "distance_Å": 7.77, "neighbours": 2, "spins": "parallel", "J_meV": 11.3}]}, "ground_state": {"method": "r²SCAN", "program": "dft", "energy_above_hull_meV_per_atom": 33, "magnetic_order": "antiferromagnetic", "kind_of_order_is_decided_in_this_method": false}, "notes_on_the_results": {"notes": ["With all its spins parallel, the crystal lies 3.6 meV per spin above this order in r²SCAN, which is far more than in the model. So its spins don't follow the model, and none of these values can be relied on.", "In this calculation it is a metal.", "All of one atom's couplings add up to: Mn +129 meV. In such a sum each counts as positive where it favours this order. The model fades them out between 12 and 24 Å, and each sum is of the faded ones, though the chief couplings are given whole. In the model, parallel spins lie 44 meV per spin below this order, with the structure held.", "Cooled in UppASD, the model ends in a spiral or canted state, 45 meV per spin below this order. That gain is 41.1% of the cooled state's energy. In that state the Mn–Mn pairs at 4.97 Å that are opposed in this order have a mean cosine of +1.00, and the Mn–Mn pairs at 7.35 Å that are opposed in this order have a mean cosine of +0.76.", "In a classical Monte Carlo (UppASD) the cooled state orders at 489 K, against 850 K in mean field. Since that state isn't the collinear order that was calculated, neither of its temperatures is given as a value. Couplings from small turns may not hold so far from the calculated order, so they suggest only that turning some spins would lower it. In one direction the order has next to no stiffness, so the Monte Carlo's figure depends much on the shape of the sample that was simulated, and isn't given as a value.", "The response is on a k-mesh of 343 points, with a smearing of 0.1 eV.", "A metal's distant couplings converge slowly. In our test on 142 metals of up to 16 atoms, by the force theorem, a k-mesh 1.5 times as fine, with the couplings faded out by 36 Å, changed the mean-field temperature by a median 1%. It changed those stiffnesses and magnon speeds that we would give as values by a median 3%, and one in ten by over 14%, and it reversed the order's stability against small turns in 9 of the metals.", "The remaining notes are on the crystal's structure and ground state.", "The magnetic order is undecided, since the lowest states are too close to rank with confidence."]}, "run_times": {"this_property": ["r²SCAN single point (26 atoms, 4×4×4 k-mesh, spin-polarised, light settings): 30 s on 4 vCPUs (AMD EPYC).", "r²SCAN single point with exchange couplings (26 atoms, 7×7×7 k-mesh, spin-polarised): 11 min on 16 vCPUs (Intel Xeon).", "UppASD, classical Heisenberg Monte Carlo temperature scan with the model's ground state (6 spins and 2,760 couplings per cell, supercells of some thousands of spins): 15 min on 2 vCPUs (AMD EPYC).", "Together these used 3.4 vCPU-hours."]}}